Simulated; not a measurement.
{"material": "Pnma Pt₂Ge₃(001) on Fm-3m CdO(100)", "family": "metals on semiconductors and insulators", "design": {"substrate": "CdO", "film": "Pt2Ge3", "fit": 1}, "method": "One abrupt interface between two stoichiometric slabs in vacuum, at 0 K, with the film strained to the substrate. Indices are on the axes of each space group's standard setting. Each crystal was relaxed beforehand in r²SCAN+rVV10 in VASP. The learned potential PET-MAD ranked its faces and endings, and with D3 chose the arrangement, and but for magnetic metals and some other magnets set the film's thinning and inner displacements and each slab's far face, which DFT holds as they are. r²SCAN+rVV10 in our DFT code (PAW, 480 eV, dipole correction) relaxed up to 6 Å on each side of the interface, and the same atoms of each slab alone, for up to three pairs of endings. The values are those of the pair with the highest work of separation less the cost of its two cuts, which is the potential's less what the bare slabs gain in DFT. Band edges are those of the unstrained bulk crystals in HSE06, plus any spin–orbit shift from r²SCAN in VASP, lined up by the atoms' potentials in each slab's middle, and followed to the interface along any field there.", "check_against_measurements": {"summary": "The barriers were compared with published measurements on 249 pairs, whatever face was measured and with a pair's two barriers related by its measured gap, and were 0.45 eV off for electrons and 0.53 for holes (root mean square), with the largest misses on wide gaps. Their differences between two substrates under one metal beat predicting none, though for electrons only narrowly without the gaps of over 5 eV, but those between two metals on one substrate didn't: they were 0.44 eV off against 0.38, though 70% of those measured at 0.2 eV or more had the right sign. The works were compared with those of 62 pairs, mostly from liquid drops on ceramics or glass and then raised by 28% (the median by which the solid metals' calculated surface energies exceed their liquids' measured surface tensions), and were 0.76 J/m² too high on average, most of all on nitrides, SiC and diamond, and their differences were worse than predicting none (1.04 against 0.54 J/m²). The dipole is unchecked. Where two metals' barriers were calculated to differ by 0.65 eV or more, the measured difference was typically a third of that, so a ranking of metals is the calculation's, and may not hold in real contacts. The 25 electron barriers that were calculated at 0.6 eV or less, with 1.5 eV or more for holes, were 0.5 eV too low on average. About a fifth of the library was added after this comparison: most of its magnets, ordered alloys and semimetals, every crystal of over 24 atoms, and those with Pr, Nd or a noble gas. Eleven electron barriers with those metals, seven of them Cr's, were then 0.77 eV off, or 0.43 without Cr on BN, which was 2.2 eV too low. Three more were stopped unfinished.", "properties": {"electron barrier": {"bar": "missed, with an error in a change of substrate of 0.63 eV, against a bar of 0.40 and 1.31 for predicting no change", "least_change_taken_as_resolved": "0.65 eV"}, "hole barrier": {"bar": "missed, with an error in a change of substrate of 0.80 eV, against a bar of 0.40 and 1.71 for predicting no change", "least_change_taken_as_resolved": "0.8 eV"}}, "failed": {"a barrier's change between two metals on one substrate": "an error of 0.44 eV, against a bar of 0.40 and 0.38 for predicting no change", "work of separation": "an error in a change of 1.04 J/m², against a bar of 0.45 and 0.54 for predicting no change"}}, "known_limit": "Against measurements of liquid metals on crystals with a gap, this method's works of separation did worse than predicting no change. They are those of ideal, clean faces, and can be many times the measured ones, above all on diamond, SiC and nitrides. Our DFT code often warns that a k-mesh, which is shifted off Γ, lacks the crystal's symmetry. For 107 bulk crystals with that warning, the HSE06 gaps were within 0.1 eV of VASP's. Its effect on the slabs is untested.", "warnings": ["Nothing tests how far the two crystals would react in time, or whether this interface could be grown. Other faces, endings or oxygen contents can give very different values."], "caution": "Some of these results are doubtful; see the notes after them.", "substrate": {"formula": "CdO", "space_group": "Fm-3m", "lattice_lengths_A": [4.706, 4.706, 4.706], "face": "(100)", "cells_in_the_ending": 1, "outer_planes_before_relaxing": "CdO, CdO at 2.4 Å", "on_the_relaxed_bare_face": "each element's outermost atom lies at a depth of 0.0 Å for O and 0.0 Å for Cd", "hse06_gap_eV": 0.88, "r2scan_rvv10_gap_without_spin_orbit_coupling_eV": 0.06, "spin_orbit_coupling_included": true, "bare_ionisation_energy_eV": 5.72, "bare_electron_affinity_eV": 4.84}, "film": {"formula": "Pt2Ge3", "space_group": "Pnma", "lattice_lengths_A": [16.372, 3.434, 6.205], "face": "(001)", "cells_in_the_ending": 1, "outer_planes_before_relaxing": "Ge₂, PtGe at 0.7 Å, Pt at 0.9 Å, Pt₂ at 1.5 Å", "on_the_relaxed_bare_face": "each element's outermost atom lies at a depth of 0.0 Å for Ge and 1.0 Å for Pt", "note": "The lattice lengths are the unstrained crystal's, and the bare levels the strained film's.", "bare_work_function_eV": 4.72}, "fit": "1 cell of Pt₂Ge₃(001) on 5 of CdO(100), with [010] along [011], in 55.4 Å² and 140 atoms; the film is strained by +1.6% and −3.1% in the plane and +0.7% along its normal", "values": {"electron_barrier_eV": -1.3, "hole_barrier_eV": 2.18, "work_of_separation_J_per_m2": 1.64, "shortest_distance_across_A": 1.88, "interface_dipole_eV": 1.18}, "standard_errors": {"electron_barrier_eV": 1.3, "hole_barrier_eV": 1.3, "interface_dipole_eV": 1.3}, "definitions": {"electron_barrier_eV": "The substrate's conduction edge less the Fermi level.", "hole_barrier_eV": "The Fermi level less the substrate's valence edge.", "work_of_separation_J_per_m2": "The energy to part the interface into two relaxed slabs, with the film still strained.", "shortest_distance_across_A": "The shortest distance between an atom of the substrate and one of the film.", "interface_dipole_eV": "How far joining raises the film's levels against the substrate's, from where a common vacuum level puts them.", "standard_errors": "Rough allowances for tied endings, a field in a slab, charge in r²SCAN's bands or a semimetal's gap on the k-mesh. They aren't statistical, and leave out the method's own error."}, "search": ["the learned potential PET-MAD, with D3's dispersion, relaxed 32 placings of 2 pairs of endings, and has a work of separation of 1.78 J/m² for this one", "CdO ends, before relaxing and in one cell of its face, in CdO, CdO at 2.4 Å", "Pt₂Ge₃ ends, before relaxing and in one cell of its face, in Ge₂, PtGe at 0.7 Å, Pt at 0.9 Å, Pt₂ at 1.5 Å"], "other_endings": ["in the same DFT with Pt₂Ge₃ ending in Ge, Pt at 0.9 Å, PtGe at 1.6 Å, Ge at 2.2 Å (the cut goes through a plane of Ge₂, and leaves it partly filled, with Ge), which ranks 0.79 J/m² behind: electron barrier −0.55 eV, hole barrier 1.43 eV, dipole +0.47 eV and work of separation 0.97 J/m², with a bare work function of 4.75 eV for Pt₂Ge₃ and Ge–O nearest across (its joined cell's furthest atom, of Ge, moved 0.38 Å; less sure, for charge in r²SCAN's own bands and a negative barrier)"], "bonding": "shortest distance across 1.88 Å (Ge–O, the film's atom first); contacts within 1.17 times their covalent radii and 0.7 Å of both atoms' shortest: Ge–O 5.4 per nm² at 1.88 Å, Pt–Cd 7.2 per nm² at 2.75–3.18 Å", "structure": {"cell_A": [[3.327, 0.0, 0.0], [0.0, 16.637, 0.0], [0.0, 0.0, 48.0]], "symbols": "Cd O Cd O Cd O Cd O Cd O Cd O Cd O Cd O Cd O Cd O Cd O Cd O Cd O Cd O Cd O Cd O Cd O Cd O Cd O Cd O Cd O Cd O Cd O Cd O Cd O Cd O Cd O Cd O Cd O Cd O Cd O Cd O Cd O Cd O Cd O Cd O Cd O Cd O Cd O Cd O Cd O Cd O Cd O Cd O Cd O Cd O Cd O Cd O Cd O Cd O Ge Ge Ge Pt Pt Pt Pt Ge Ge Ge Ge Ge Ge Pt Pt Pt Pt Ge Ge Ge Ge Ge Ge Pt Pt Pt Pt Ge Ge Ge Ge Ge Ge Pt Pt Pt Pt Ge Ge Ge", "substrate_atoms": 100, "positions_from_the_learned_potential_A": [[1.66, 1.66, 6.74], [3.33, 16.64, 6.73], [3.32, 16.63, 9.06], [1.66, 1.66, 9.08], [1.66, 1.66, 11.41], [0.0, 0.0, 11.41], [0.0, 0.0, 13.76], [1.66, 1.66, 13.76], [1.66, 1.66, 16.11], [0.0, 0.0, 16.11], [0.0, 0.0, 18.46], [1.66, 1.66, 18.46], [1.66, 1.66, 20.82], [0.0, 0.0, 20.82], [0.0, 0.0, 23.17], [1.66, 1.66, 23.17], [1.66, 1.66, 25.47], [3.33, 0.05, 25.6], [3.33, 16.53, 27.86], [1.66, 1.9, 28.03], [1.66, 4.99, 6.74], [3.33, 3.33, 6.73], [3.32, 3.33, 9.06], [1.66, 4.99, 9.08], [1.66, 4.99, 11.41], [0.0, 3.33, 11.41], [0.0, 3.33, 13.76], [1.66, 4.99, 13.76], [1.66, 4.99, 16.11], [0.0, 3.33, 16.11], [0.0, 3.33, 18.46], [1.66, 4.99, 18.46], [1.66, 4.99, 20.82], [0.0, 3.33, 20.82], [0.0, 3.33, 23.17], [1.66, 4.99, 23.17], [1.66, 4.96, 25.37], [3.33, 3.27, 25.51], [0.0, 3.48, 27.82], [1.66, 4.98, 27.59], [1.66, 8.32, 6.74], [3.33, 6.65, 6.73], [3.32, 6.65, 9.06], [1.66, 8.32, 9.08], [1.66, 8.32, 11.41], [0.0, 6.65, 11.41], [0.0, 6.65, 13.76], [1.66, 8.32, 13.76], [1.66, 8.32, 16.11], [0.0, 6.65, 16.11], [0.0, 6.65, 18.46], [1.66, 8.32, 18.46], [1.66, 8.32, 20.82], [0.0, 6.65, 20.82], [0.0, 6.65, 23.17], [1.66, 8.32, 23.17], [1.66, 8.38, 25.5], [0.0, 6.78, 25.5], [3.33, 6.49, 27.69], [1.66, 8.25, 28.1], [1.66, 11.64, 6.74], [3.33, 9.98, 6.73], [3.32, 9.98, 9.06], [1.66, 11.64, 9.08], [1.66, 11.65, 11.41], [0.0, 9.98, 11.41], [0.0, 9.98, 13.76], [1.66, 11.65, 13.76], [1.66, 11.65, 16.11], [0.0, 9.98, 16.11], [0.0, 9.98, 18.46], [1.66, 11.65, 18.46], [1.66, 11.65, 20.82], [0.0, 9.98, 20.82], [0.0, 9.98, 23.17], [1.66, 11.65, 23.17], [1.66, 11.63, 25.53], [0.0, 10.01, 25.86], [0.0, 9.96, 28.16], [1.67, 11.59, 28.48], [1.66, 14.97, 6.74], [3.33, 13.31, 6.73], [3.32, 13.31, 9.06], [1.66, 14.97, 9.08], [1.66, 14.97, 11.41], [0.0, 13.31, 11.41], [0.0, 13.31, 13.76], [1.66, 14.97, 13.76], [1.66, 14.97, 16.11], [0.0, 13.31, 16.11], [0.0, 13.31, 18.46], [1.66, 14.97, 18.46], [1.66, 14.97, 20.82], [0.0, 13.31, 20.82], [0.0, 13.31, 23.17], [1.66, 14.97, 23.17], [1.66, 14.95, 25.45], [0.0, 13.19, 25.66], [3.33, 13.47, 27.98], [1.66, 14.96, 27.68], [0.01, 9.49, 41.27], [0.0, 15.01, 41.04], [0.0, 4.56, 40.47], [1.67, 0.01, 40.33], [1.67, 11.21, 40.24], [1.67, 2.94, 39.77], [1.66, 8.43, 39.71], [0.01, 12.94, 39.65], [0.0, 6.66, 39.18], [0.0, 1.3, 38.9], [1.67, 15.56, 38.14], [1.67, 10.31, 37.98], [1.67, 3.95, 37.54], [0.0, 8.55, 37.29], [0.0, 13.9, 37.27], [0.0, 5.62, 36.76], [0.0, 0.26, 36.65], [1.67, 12.26, 36.43], [1.67, 2.0, 35.96], [1.67, 7.26, 35.8], [0.0, 9.61, 35.08], [0.0, 14.84, 34.92], [0.01, 4.63, 34.45], [1.66, 16.58, 34.24], [1.67, 11.28, 34.13], [1.67, 2.99, 33.59], [1.67, 8.32, 33.6], [0.0, 12.93, 33.3], [0.0, 6.56, 32.9], [0.0, 1.29, 32.79], [1.67, 15.48, 31.99], [1.67, 10.35, 31.79], [1.67, 3.97, 31.2], [0.0, 8.6, 31.26], [0.0, 13.86, 30.98], [0.0, 5.71, 30.54], [0.0, 0.16, 30.59], [1.66, 12.23, 30.26], [1.67, 1.8, 29.9], [1.67, 7.55, 29.84]], "relaxed_positions_A": [[1.66, 1.66, 6.74], [3.33, 16.64, 6.73], [3.32, 16.63, 9.06], [1.66, 1.66, 9.08], [1.66, 1.66, 11.41], [0.0, 0.0, 11.41], [0.0, 0.0, 13.76], [1.66, 1.66, 13.76], [1.66, 1.66, 16.11], [0.0, 0.0, 16.11], [0.0, 0.0, 18.46], [1.66, 1.66, 18.46], [1.66, 1.66, 20.82], [0.0, 0.0, 20.82], [0.0, 0.0, 23.17], [1.66, 1.66, 23.17], [1.66, 1.65, 25.49], [3.33, 0.05, 25.58], [3.33, 16.53, 27.87], [1.66, 1.89, 28.01], [1.66, 4.99, 6.74], [3.33, 3.33, 6.73], [3.32, 3.33, 9.06], [1.66, 4.99, 9.08], [1.66, 4.99, 11.41], [0.0, 3.33, 11.41], [0.0, 3.33, 13.76], [1.66, 4.99, 13.76], [1.66, 4.99, 16.11], [0.0, 3.33, 16.11], [0.0, 3.33, 18.46], [1.66, 4.99, 18.46], [1.66, 4.99, 20.82], [0.0, 3.33, 20.82], [0.0, 3.33, 23.17], [1.66, 4.99, 23.17], [1.66, 4.97, 25.37], [3.33, 3.27, 25.49], [0.0, 3.47, 27.8], [1.66, 4.97, 27.56], [1.66, 8.32, 6.74], [3.33, 6.65, 6.73], [3.32, 6.65, 9.06], [1.66, 8.32, 9.08], [1.66, 8.32, 11.41], [0.0, 6.65, 11.41], [0.0, 6.65, 13.76], [1.66, 8.32, 13.76], [1.66, 8.32, 16.11], [0.0, 6.65, 16.11], [0.0, 6.65, 18.46], [1.66, 8.32, 18.46], [1.66, 8.32, 20.82], [0.0, 6.65, 20.82], [0.0, 6.65, 23.17], [1.66, 8.32, 23.17], [1.66, 8.39, 25.53], [0.0, 6.78, 25.48], [3.33, 6.48, 27.69], [1.66, 8.19, 28.1], [1.66, 11.64, 6.74], [3.33, 9.98, 6.73], [3.32, 9.98, 9.06], [1.66, 11.64, 9.08], [1.66, 11.65, 11.41], [0.0, 9.98, 11.41], [0.0, 9.98, 13.76], [1.66, 11.65, 13.76], [1.66, 11.65, 16.11], [0.0, 9.98, 16.11], [0.0, 9.98, 18.46], [1.66, 11.65, 18.46], [1.66, 11.65, 20.82], [0.0, 9.98, 20.82], [0.0, 9.98, 23.17], [1.66, 11.65, 23.17], [1.66, 11.61, 25.57], [0.0, 10.0, 25.93], [0.0, 9.94, 28.3], [1.66, 11.63, 28.5], [1.66, 14.97, 6.74], [3.33, 13.31, 6.73], [3.32, 13.31, 9.06], [1.66, 14.97, 9.08], [1.66, 14.97, 11.41], [0.0, 13.31, 11.41], [0.0, 13.31, 13.76], [1.66, 14.97, 13.76], [1.66, 14.97, 16.11], [0.0, 13.31, 16.11], [0.0, 13.31, 18.46], [1.66, 14.97, 18.46], [1.66, 14.97, 20.82], [0.0, 13.31, 20.82], [0.0, 13.31, 23.17], [1.66, 14.97, 23.17], [1.66, 14.94, 25.44], [0.0, 13.18, 25.64], [3.33, 13.48, 27.99], [1.66, 14.96, 27.64], [0.0, 9.51, 41.27], [0.0, 15.03, 41.04], [0.0, 4.58, 40.47], [1.67, 0.03, 40.34], [1.67, 11.23, 40.25], [1.67, 2.96, 39.78], [1.66, 8.45, 39.71], [0.01, 12.96, 39.66], [0.0, 6.68, 39.19], [0.0, 1.32, 38.91], [1.67, 15.58, 38.15], [1.67, 10.33, 37.98], [1.67, 3.97, 37.54], [0.0, 8.57, 37.29], [0.0, 13.92, 37.28], [0.0, 5.64, 36.76], [0.0, 0.27, 36.65], [1.67, 12.28, 36.44], [1.67, 2.02, 35.97], [1.67, 7.28, 35.81], [0.0, 9.63, 35.08], [0.0, 14.86, 34.93], [0.0, 4.65, 34.46], [1.67, 16.61, 34.26], [1.67, 11.29, 34.14], [1.67, 3.0, 33.61], [1.67, 8.34, 33.59], [0.0, 12.93, 33.31], [0.0, 6.59, 32.89], [0.0, 1.31, 32.8], [1.67, 15.5, 32.01], [1.67, 10.37, 31.78], [1.67, 3.96, 31.24], [0.0, 8.64, 31.21], [0.0, 13.89, 30.99], [0.0, 5.68, 30.51], [0.0, 0.17, 30.6], [1.66, 12.26, 30.27], [1.67, 1.8, 29.89], [1.67, 7.51, 29.86]], "largest_force_eV_per_A": 0.021}, "notes_on_the_results": {"warnings": ["r²SCAN all but closes CdO's gap, so its edges are less sure.", "The Fermi level has reached r²SCAN's own conduction band, whose carriers hold it back, so the barriers are less sure. The edges are read just behind the relaxed atoms.", "A negative barrier's size isn't reliable, since the edges were corrected after the charge had settled, and the k-mesh misses the band's extremum. It means that there is little or no barrier, and that the other is about the gap."]}, "run_times": ["structure search with the learned potential PET-MAD and D3 (140 atoms): 172 s on 16 vCPUs (AMD EPYC).", "r²SCAN+rVV10 potentials and edges of a bulk crystal in our DFT code (2 atoms): 6 s on 16 vCPUs (AMD EPYC).", "HSE06 band edges of a bulk crystal in our DFT code (2 atoms): 5 s on 16 vCPUs (AMD EPYC).", "r²SCAN+rVV10 relaxation of a slab in our DFT code, 5 runs (40 to 140 atoms): 77 to 865 s each on 16 vCPUs (Intel Xeon).", "r²SCAN+rVV10 single point of a slab in our DFT code, 5 runs (40 to 140 atoms): 66 to 541 s each on 16 vCPUs (Intel Xeon)."]}